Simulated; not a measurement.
{"formula": "TaNb5Ru6", "space_group": "Immm", "property": "orbital make-up of the electronic states", "method": {"name": "r²SCAN, with Löwdin's projections of the states", "program": "our DFT code", "known_error": "In our tests on 61 crystals, our DFT code and VASP agreed within 0.05 eV on a centre and 1 point on a share nine times in ten, but another choice of orbitals often changes a share by 10 to 60% of itself, and typically moves a centre by 0.1 eV, or by 0.3 for an early metal's d and 0.7 for a metal's p."}, "notes": ["Our DFT code projects the states on free atoms' orbitals, made orthogonal by Löwdin's method, and our own script averages over energy, so counts and shares are approximate.", "A shell's centre is the mean energy of the middle 80% of its filled states, over all its element's atoms, and its marks are the means around their 10% and 90% points. Its count includes its share of the bonds, so a formally empty shell has one too.", "Energies are from the Fermi level, and states are counted down to −12 eV, or −17 for Ta 5d and Nb 4d. A shell may have gaps between its marks, so its centre is a mean and needn't be a level. Weight in a distant band can pull a mark far out, and the centre too.", "Densities of states are of both spins, and are converged to about 5%, except beside narrow peaks and in dips. Those at the Fermi level are averaged over about 0.1 eV, so beside a steep edge they take in its tail.", "The rest of the states lies in shells that aren't named, such as most elements' outer s, or in no orbital, as between the atoms. Most metals' empty p shells aren't projected on, so their neighbours' counts and shares take in part of that weight.", "These states are calculated without spin–orbit coupling, which would split Ta 5d."], "values": {"filled_shells": {"Ta 5d": {"electrons_per_atom": 3.7, "centre_eV": -3.46, "lower_mark_eV": -5.0, "upper_mark_eV": -1.2}, "Nb 4d": {"electrons_per_atom": 4.1, "centre_eV": -2.72, "lower_mark_eV": -4.8, "upper_mark_eV": -0.5}, "Ru 4d": {"electrons_per_atom": 7.3, "centre_eV": -2.87, "lower_mark_eV": -4.7, "upper_mark_eV": -1.0}}, "states_at_the_fermi_level_per_eV_per_atom": 0.62, "mean_states_per_eV_per_atom_in_ranges_from_the_fermi_level": {"−1.5 to 0 eV": 0.83, "−0.3 to 0 eV": 0.76, "0 to 0.3 eV": 0.59, "0 to 1.5 eV": 0.8}, "shares_at_the_fermi_level_percent": {"Nb 4d": 42, "Ru 4d": 41, "Ta 5d": 4, "the rest": 14}, "states_at_the_fermi_level_per_eV_per_atom_of_its_element": {"Ta 5d": 0.27, "Nb 4d": 0.63, "Ru 4d": 0.51}}, "structure": {"cell": {"a": 4.331, "b": 6.908, "c": 12.653}, "sites": [["Ta", "2a", 0, 0, 0], ["Nb", "2d", 0.5, 0, 0.5], ["Nb", "4i", 0, 0, 0.3585], ["Nb", "4j", 0.5, 0, 0.1835], ["Ru", "4h", 0, 0.2862, 0.5], ["Ru", "8l", 0, 0.2265, 0.1677]], "relaxed_in": "r²SCAN", "starting_structure": "a guess, made by putting other elements into another crystal's structure, and relaxing or resizing it with learned potentials"}, "ground_state": {"method": "r²SCAN", "program": "our DFT code", "energy_above_hull_meV_per_atom": 0, "magnetic_order": "none"}, "notes_on_the_results": {"notes": ["Within 1.5 eV of the Fermi level the density of states, per eV and atom and averaged over about 0.1 eV, is highest (1.47) at the upper end of that range. Within 1.5 eV of the Fermi level it is lowest (0.44) at +0.55 eV."]}, "run_times": {"this_property": ["Our DFT code, r²SCAN single point with density of states (12 atoms, 9×9×9 k-mesh, 16×16×16 k-mesh for the density of states): 63 s on 16 vCPUs (AMD EPYC)."]}}